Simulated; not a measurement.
{"material": "amorphous Si₆₀Y₄₀ oxide", "family": "silicate, aluminate and oxynitride glasses", "design": {"Al": 0, "Mg": 0, "Sr": 0, "La": 0, "Y": 40, "Sc": 0, "Ta": 0, "Ti": 0, "nitrogen": 0}, "nominal_atomic_percent": {"Si": 21.43, "Y": 14.29, "O": 64.29}, "method": "One small cell of this glass, which a learned potential quenched from the melt. r²SCAN in the DFT code relaxed the atoms without spin, in a cell whose volume the potential had set, and HSE06 was run on the result. A gap lies between a cell's highest filled and lowest empty levels at Γ, so tail and defect states count. The formation energy is from the elements' crystals and O₂ and N₂ molecules, with no correction. The quench is many orders of magnitude faster than any real melt's, and the glass has no hydrogen or pores, so a deposited film may be denser or lighter. This composition may crystallise or unmix when it is really melted.", "check_against_measurements": "None of these values has been checked against measurements.", "atoms_in_the_cell": {"O": 54, "Si": 18, "Y": 12}, "shows_crystalline_order": false, "formation_energy_ev_per_atom": -3.268, "r2scan_gap_ev": 4.836, "hse06_gap_ev": 5.931, "relaxation": {"converged": true, "steps": 8, "energy_change_ev": -0.122, "largest_force_left_ev_per_angstrom": 0.069}, "structure_from_the_learned_potential": {"cubic_cell_side_angstrom": 10.513, "positions_angstrom": {"O": [[9.674, 3.93, 9.635], [10.304, 2.491, 7.013], [6.954, 6.239, 4.543], [0.301, 6.23, 1.047], [6.501, 9.438, 1.631], [6.095, 1.827, 1.385], [4.687, 3.411, 10.131], [0.071, 5.128, 7.125], [1.092, 3.675, 1.002], [4.631, 7.579, 6.13], [0.354, 8.113, 2.956], [1.614, 2.838, 9.068], [0.967, 3.797, 4.993], [7.333, 3.251, 10.358], [7.725, 5.596, 9.166], [7.377, 4.11, 3.156], [5.324, 5.728, 2.495], [5.932, 1.175, 9.315], [8.551, 1.212, 5.687], [3.315, 10.22, 10.109], [5.784, 7.245, 10.168], [0.261, 9.747, 9.664], [8.498, 0.476, 8.02], [7.659, 3.264, 7.791], [1.189, 6.902, 5.457], [0.171, 10.314, 6.868], [2.67, 5.545, 10.439], [9.757, 3.205, 2.9], [5.082, 4.417, 4.731], [5.268, 5.83, 8.086], [8.957, 4.153, 5.286], [4.45, 2.907, 6.875], [1.304, 0.078, 1.413], [0.716, 7.679, 7.996], [5.461, 9.429, 4.746], [3.64, 7.927, 8.48], [9.107, 10.294, 1.266], [10.507, 0.658, 4.004], [2.815, 9.533, 5.958], [8.647, 7.7, 1.564], [5.629, 1.757, 4.932], [9.471, 5.838, 3.245], [6.987, 7.813, 7.854], [3.337, 8.64, 1.637], [7.776, 9.084, 9.96], [3.497, 0.727, 2.259], [8.772, 9.339, 4.667], [7.803, 0.92, 3.276], [9.305, 7.457, 6.446], [3.167, 2.853, 4.404], [10.21, 1.697, 0.197], [5.117, 10.038, 7.272], [3.028, 5.609, 6.991], [2.39, 5.426, 2.538]], "Si": [[5.863, 2.387, 10.402], [0.441, 3.06, 10.101], [10.322, 3.861, 6.128], [1.606, 5.255, 1.122], [4.058, 6.765, 7.438], [6.168, 5.15, 3.701], [6.51, 6.611, 8.859], [10.51, 0.089, 0.467], [4.551, 2.916, 5.24], [9.981, 7.015, 2.229], [9.598, 1.032, 6.965], [8.936, 4.385, 3.68], [4.426, 9.259, 5.993], [7.943, 9.072, 1.05], [8.124, 4.013, 9.108], [2.923, 10.139, 1.205], [0.227, 6.716, 6.771], [8.901, 0.392, 4.301]], "Y": [[9.167, 8.847, 8.316], [7.236, 7.969, 5.557], [4.173, 6.733, 1.103], [2.04, 9.445, 8.266], [5.48, 9.472, 9.465], [5.549, 0.409, 3.047], [3.368, 3.978, 8.593], [1.381, 2.244, 3.24], [8.272, 2.206, 1.637], [6.496, 1.567, 7.112], [2.599, 5.238, 4.732], [0.649, 9.017, 4.826]]}}, "structure_relaxed_by_dft": {"cubic_cell_side_angstrom": 10.513, "positions_angstrom": {"O": [[9.706, 3.885, 9.564], [10.306, 2.508, 6.964], [6.935, 6.229, 4.597], [0.264, 6.184, 1.03], [6.535, 9.443, 1.691], [6.085, 1.836, 1.381], [4.738, 3.509, 10.157], [0.011, 5.168, 7.087], [1.075, 3.624, 0.972], [4.709, 7.576, 6.16], [0.344, 8.063, 2.941], [1.637, 2.763, 9.061], [0.946, 3.864, 4.979], [7.366, 3.227, 10.346], [7.764, 5.593, 9.21], [7.307, 4.145, 3.159], [5.185, 5.76, 2.629], [5.891, 1.227, 9.31], [8.524, 1.194, 5.708], [3.303, 10.23, 10.083], [5.839, 7.27, 10.174], [0.252, 9.709, 9.682], [8.528, 0.537, 8.066], [7.639, 3.329, 7.768], [1.252, 6.907, 5.463], [0.146, 10.313, 6.862], [2.638, 5.498, 10.453], [9.703, 3.243, 2.864], [5.055, 4.41, 4.814], [5.305, 5.827, 8.124], [8.922, 4.136, 5.252], [4.416, 2.868, 6.905], [1.316, 0.022, 1.412], [0.722, 7.659, 8.017], [5.466, 9.425, 4.74], [3.691, 7.933, 8.494], [9.125, 10.282, 1.298], [10.492, 0.717, 3.992], [2.883, 9.537, 6.063], [8.65, 7.688, 1.508], [5.605, 1.754, 4.949], [9.425, 5.857, 3.256], [7.077, 7.777, 7.854], [3.336, 8.571, 1.535], [7.758, 9.148, 9.962], [3.542, 0.649, 2.236], [8.749, 9.382, 4.567], [7.784, 0.996, 3.287], [9.415, 7.583, 6.329], [3.145, 2.847, 4.425], [10.211, 1.655, 0.176], [5.258, 10.025, 7.262], [3.071, 5.612, 7.019], [2.271, 5.306, 2.57]], "Si": [[5.862, 2.427, 10.41], [0.452, 3.002, 10.071], [10.283, 3.891, 6.099], [1.564, 5.21, 1.121], [4.115, 6.76, 7.455], [6.111, 5.155, 3.764], [6.556, 6.609, 8.877], [0.007, 0.054, 0.482], [4.524, 2.893, 5.274], [9.955, 6.987, 2.2], [9.6, 1.044, 6.965], [8.868, 4.402, 3.656], [4.481, 9.256, 6.021], [7.946, 9.075, 1.046], [8.137, 4.008, 9.105], [2.929, 10.095, 1.18], [0.259, 6.746, 6.752], [8.888, 0.454, 4.29]], "Y": [[9.188, 8.874, 8.322], [7.231, 7.983, 5.545], [4.205, 6.685, 1.036], [2.059, 9.428, 8.266], [5.479, 9.495, 9.451], [5.566, 0.408, 3.067], [3.378, 3.965, 8.61], [1.335, 2.352, 3.253], [8.288, 2.143, 1.587], [6.489, 1.597, 7.133], [2.639, 5.272, 4.724], [0.51, 8.967, 4.822]]}}, "run_times": ["a learned potential's quench at 7 K/ps in LAMMPS, 4 melts to a run, 4 runs (398 to 403 atoms): 4,068 to 4,101 s each on 4 vCPUs (AMD EPYC).", "a learned potential's quench of 6 small cells in LAMMPS (81 atoms): 244 s on 4 vCPUs (AMD EPYC).", "r²SCAN relaxation, 6 runs (81 to 84 atoms): 30 to 94 s each on 16 vCPUs (Intel Xeon).", "r²SCAN single point, 6 runs (81 to 84 atoms): 11 to 18 s each on 16 vCPUs (Intel Xeon).", "HSE06 single point, 6 runs (81 to 84 atoms): 16 to 51 s each on 16 vCPUs (Intel Xeon)."]}